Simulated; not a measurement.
{"formula": "Hf2GeSb", "space_group": "P6_3/mmc", "property": "orbital make-up of the electronic states", "method": {"name": "r²SCAN, with Löwdin's projections of the states", "program": "our DFT code", "known_error": "In our tests on 61 crystals, our DFT code and VASP agreed within 0.05 eV on a centre and 1 point on a share nine times in ten, but another choice of orbitals often changes a share by 10 to 60% of itself, and typically moves a centre by 0.1 eV, or by 0.3 for an early metal's d and 0.7 for a metal's p."}, "notes": ["Our DFT code projects the states on free atoms' orbitals, made orthogonal by Löwdin's method, and our own script averages over energy, so counts and shares are approximate.", "A shell's centre is the mean energy of the middle 80% of its filled states, over all its element's atoms, and its marks are the means around their 10% and 90% points. Its count includes its share of the bonds, so a formally empty shell has one too.", "Energies are from the Fermi level, and states are counted down to −17 eV. A shell may have gaps between its marks, so its centre is a mean and needn't be a level. Weight in a distant band can pull a mark far out, and the centre too.", "Densities of states are of both spins, and are converged to about 5%, except beside narrow peaks and in dips. Those at the Fermi level are averaged over about 0.1 eV, so beside a steep edge they take in its tail.", "The rest of the states lies in shells that aren't named, such as most elements' outer s, or in no orbital, as between the atoms. Most metals' empty p shells aren't projected on, so their neighbours' counts and shares take in part of that weight.", "These states are calculated without spin–orbit coupling, which would split Hf 5d and Sb 5p."], "structure": {"cell": {"a": 3.924, "c": 13.189}, "sites": [["Hf", "4f", "1/3", "2/3", 0.6099], ["Ge", "2a", 0, 0, 0], ["Sb", "2c", "1/3", "2/3", 0.25]], "relaxed_in": "r²SCAN", "starting_structure": "a guess, made by putting other elements into another crystal's structure, and relaxing or resizing it with learned potentials"}, "values": {"filled_shells": {"Hf 5d": {"electrons_per_atom": 3.0, "centre_eV": -2.66, "lower_mark_eV": null, "upper_mark_eV": -0.5}, "Ge 4s": {"electrons_per_atom": 1.3, "centre_eV": -9.1, "lower_mark_eV": -10.1, "upper_mark_eV": -7.0}, "Ge 4p": {"electrons_per_atom": 3.2, "centre_eV": -2.87, "lower_mark_eV": -5.0, "upper_mark_eV": -1.6}, "Sb 5s": {"electrons_per_atom": 1.5, "centre_eV": -9.84, "lower_mark_eV": -10.9, "upper_mark_eV": -7.4}, "Sb 5p": {"electrons_per_atom": 3.6, "centre_eV": -3.1, "lower_mark_eV": -5.0, "upper_mark_eV": -1.3}}, "states_at_the_fermi_level_per_eV_per_atom": 0.52, "mean_states_per_eV_per_atom_in_ranges_from_the_fermi_level": {"−1.5 to 0 eV": 0.34, "−0.3 to 0 eV": 0.44, "0 to 0.3 eV": 0.49, "0 to 1.5 eV": 0.35}, "shares_at_the_fermi_level_percent": {"Hf 5d": 83, "Sb 5p": 7, "Ge 4p": 5, "the rest": 4}, "states_at_the_fermi_level_per_eV_per_atom_of_its_element": {"Hf 5d": 0.87, "Ge 4s": 0.005, "Ge 4p": 0.11, "Sb 5s": 0.007, "Sb 5p": 0.15}}, "ground_state": {"method": "r²SCAN", "program": "our DFT code", "energy_above_hull_meV_per_atom": 0, "magnetic_order": "none"}, "notes_on_the_results": {"notes": ["Part of Hf 5d lies far down, among the s bands, which pull its lower mark down to −7.4 eV, so that isn't given as a value.", "Within 1.5 eV of the Fermi level the density of states, per eV and atom and averaged over about 0.1 eV, is highest (0.55) at the upper end of that range. Within 1.5 eV of the Fermi level it is lowest (0.20) at −0.95 eV."]}, "run_times": {"this_property": ["Our DFT code, r²SCAN single point with density of states (8 atoms, 363 k-points, 1,805-point k-mesh for the density of states): 46 s on 4 vCPUs (AMD EPYC)."]}}